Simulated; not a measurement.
{"film": "amorphous In–Ga–Zn oxide (In:Ga:Zn = 1:3:2)", "defect": "an oxygen vacancy", "series": "Oxygen vacancies in amorphous In–Ga–Zn oxide (In:Ga:Zn = 1:3:2), from site to site", "method": "Plane-wave PAW DFT in our DFT code, at the one k-point (¼, ¼, ¼) and at the film's own fixed lattice. r²SCAN found the structures, with the middle of a smooth cutoff at 330 eV in the searches and then at 540 eV. HSE06, DD-PBE0 and HISS are single points at those structures, at 510 eV. DD-PBE0 has 1/ε∞ = 0.294 of exact exchange, by the film's calculated ε∞, and HISS is a double range-separated hybrid. An even number of electrons was relaxed without spin, and then tested for a lower magnetic state in r²SCAN, but in the hybrids only at saddles with a narrow gap. \"HSE06, relaxed\" is no single point, but has each structure converged again in HSE06. At each charge DFT relaxed starting structures about the site, and for a full shell that stayed there a learned potential proposed more. The lowest form at the site was taken, which needn't be the lowest in the cell. Where hops were searched, it then settled, step by step, into any lower minimum that it reaches with its electrons kept, either over less than 0.2 eV or, if that minimum is no hop away, by a way no higher than its lowest hop. Values are for the settled form unless they say otherwise. A vacancy lies at that O site of the perfect film which is left over when all O are matched to those by the least movement, so it can move while trapped electrons stay on some of the same metals. An ionised one often settles at another site, and its main level then includes that move. Annealing, which wasn't done, would let an ionised one find lower sites and the glass close up further about it, and so raise its levels. A hop moves an O or H by over 1.5 Å to another site, or changes what an H is bonded to. It keeps any trapped electrons at every minimum and saddle on its way, and in r²SCAN has a barrier back of at least 0.15 eV. Its barrier is r²SCAN's highest saddle over the start, with no zero-point energy or correction for images. Where it has several, those within 0.1 eV of that one were tested too, and some lower ones, as where its prefactor is large. Its rate adds the waiting time over any of them that lengthens the wait by a quarter or more in some method. An untested one may still be the slowest. A rate is along that one way, and counts no time in any minimum but the start. A hop's end may fall further. A single hop may be undone, so these aren't the activation energies of diffusion. Climbing-image nudged elastic bands (NEBs) ran towards the likeliest neighbouring minima. A saddle was sought at each hump, and any that converged was relaxed down both sides, until saddles, or NEBs with no hump, joined the two ends, or a few rounds had run. The lowest hops found are given, with each sort of end in turn. Rates are from harmonic transition-state theory with quantum modes and no thermal expansion, times Skodje and Truhlar's tunnelling factor for a parabolic barrier. A prefactor is one saddle's rate divided by exp(−barrier/kT), so it includes the zero-point energy, which the barrier leaves out. Every method's rate has r²SCAN's prefactor, in which any other mode within 15 cm⁻¹ of zero counts as 15. The modes are the whole cell's, at the lower cutoff. Structures and charges are r²SCAN's. In, Ga and Zn count as bonded to O within 2.65, 2.35 and 2.5 Å, and to H within 2.45, 2.2 and 2.25. A bond to O is broken or made if it passes that by 0.15 Å on both sides. Coordinates are in Å from the O, the vacant site, the H or the middle of two H.", "film's_making": "The film is modelled by 8 cubic, periodic and stoichiometric cells of 168 atoms, with no surface and no hydrogen of their own. A learned potential cooled each from a melt, at 10 K/ps from 1,900 to 700 K, at no pressure. r²SCAN relaxed the cells to zero pressure, though a cube keeps a shear stress of about 1 GPa, and aged them: it put a vacancy (neutral, and +2) or a proton at each O, or a hydride beside each metal atom, relaxed, undid that and relaxed again, and kept any form that was over 0.04 eV lower with no O–O or metal–metal bond. A wider search can still find lower ones. A sputtered or ALD film isn't made so, and its structure may differ.", "known_errors": "At 34 sites r²SCAN's search was repeated with twice the effort and another seed. Of their 50 lowest barriers, 37 stayed within 0.05 eV. The rest moved by a median of 24%, and three several-fold, mostly as the defect began in another form. At the full cutoff and with opposite finite differences, 12 hops' r²SCAN prefactors moved by 0.08 of a decade (root mean square; 20%), but the harmonic approximation itself wasn't tested. Converged again in cells eight times as large, in r²SCAN at the lower cutoff, 61 barriers moved by 0.10 eV (root mean square; 12% of their mean), and most where the defect rearranges the film widely. Nine more had saddles whose filled level lay over r²SCAN's conduction edge or within 0.3 eV of it, and at least four of those ionised. Even with their electrons kept at the defect, the nine fell by 25% on average (17% in HSE06 at those structures), and two by over 75%. At the same structures, 31 r²SCAN barriers differed in VASP by 0.05 eV (root mean square; 6%). Against the RPA at the same structures, 36 barriers of defects with H were on average 12% lower in r²SCAN, and 7 to 8% in HSE06 and DD-PBE0, while HISS's scattered by 12%. For 24 of bare vacancies, the root mean square difference was 5% in HSE06 and DD-PBE0, 10% in r²SCAN and 14% in HISS. ", "lab_check": "We found no measured barrier or rate that is known to be this defect's, so these values are unchecked. Models of films' anneals and transistors' drift that were built on like calculations have missed their tests against measurements.", "cell": {"atoms": "In12 Ga36 Zn24 O96", "side_Å": 12.77, "film's_density_g/cm³": 5.48}, "site": "cell 6, site 100 (InZn2), an O that was chosen at random, apart from its cell's others", "charges": [{"charge": "+2", "start": {"vacant_O_site_in_the_perfect_film,_which_isn't_the_chosen_one": {"its_metals_(and_how_many_O_each_has)": "Ga at 1.82 Å (4 O), Ga at 1.87 Å (4 O), In at 2.15 Å (5 O)", "Bader_charge_e": -1.33, "electron's_potential_energy_over_the_mean_at_O_eV": 0.13}}, "search": "17 relaxations at neighbouring places, 43 NEBs and 55 saddles, after pooling with another search in this cell", "hops": [{"hop": "the vacancy moves", "saddles_on_the_way": 2, "at_the_highest": "a rearrangement on the way", "film's_change": {"furthest_move": "O by 1.82 Å", "move_over_0.5_Å": "2 O, 1 Ga and 1 In", "bonds_broken": "1 In–O, 1 Ga–O and 1 Zn–O", "bonds_made": "1 In–O and 2 Ga–O"}, "saddle": {"its_unstable_mode_moves_most": "Ga", "moving_O's_metals": "Ga at 1.84 Å (4 O), Ga at 1.94 Å (5 O), Ga at 2.21 Å (4 O), Ga at 2.22 Å (5 O)", "atoms_within_3.5_Å_of_the_moving_O_xyz": "O 0.00 0.00 0.00; Ga -1.45 1.11 0.26; Ga 0.08 -1.54 1.18; Ga 0.34 0.92 -1.99; Ga 2.07 0.65 0.50; O 2.06 -1.22 0.71; O 1.79 1.50 -1.09; O -1.19 1.81 -1.47; O -1.62 -2.17 0.48; O -1.33 1.83 1.95; O -0.21 -0.83 2.89; O -3.13 0.39 0.45; O 1.87 2.02 1.71; O 0.37 -0.28 -3.32; Ga 2.03 -2.58 -0.76; O 0.44 -2.98 -1.60", "imaginary_wavenumber_cm⁻¹": 93}, "end": {"metals_about_the_emptied_site": "In2Ga"}, "end_over_the_start_eV": {"r²SCAN": 0.34, "HSE06": 0.42, "DD-PBE0": 0.46, "HISS": 0.53, "HSE06, relaxed": 0.41}, "barrier_eV": {"r²SCAN": 0.61, "HSE06": 0.71, "DD-PBE0": 0.76, "HISS": 0.86, "HSE06, relaxed": 0.69}, "barrier's_range_across_methods": {"eV": 0.25, "percent_of_their_mean": 34}, "zero-point_change_eV": -0.07, "other_saddles_that_slow_it": [{"over_r²SCAN's_highest_eV": {"r²SCAN": -0.01, "HSE06": -0.07, "DD-PBE0": -0.1, "HISS": -0.17}, "imaginary_wavenumber_cm⁻¹": 38, "zero-point_change_eV": -0.03, "prefactor_THz": {"100 °C": 27.0, "250 °C": 26.0, "400 °C": 25.0}}], "rates": {"100 °C": {"prefactor_THz": 270.0, "log10_of_the_rate_per_second": {"r²SCAN": 5.2, "HSE06": 4.5, "DD-PBE0": 4.0, "HISS": 2.8, "HSE06, relaxed": 4.7}, "range_in_decades": 2.4}, "250 °C": {"prefactor_THz": 220.0, "log10_of_the_rate_per_second": {"r²SCAN": 7.5, "HSE06": 7.1, "DD-PBE0": 6.7, "HISS": 6.0, "HSE06, relaxed": 7.2}, "range_in_decades": 1.6}, "400 °C": {"prefactor_THz": 200.0, "log10_of_the_rate_per_second": {"r²SCAN": 8.8, "HSE06": 8.5, "DD-PBE0": 8.2, "HISS": 7.7, "HSE06, relaxed": 8.6}, "range_in_decades": 1.1}}, "notes": ["Its rates count the other saddle given too, while the barrier and the prefactor beside them are those of r²SCAN's highest alone. A height over it is from single points at both saddles, as the search left them, with spin tested only at a narrow gap. Relaxed HSE06 takes HSE06's."]}, {"hop": "the vacancy moves", "saddles_on_the_way": 2, "at_the_highest": "a rearrangement on the way", "film's_change": {"furthest_move": "O by 2.10 Å", "move_over_0.5_Å": "1 O, 3 Ga, 1 Zn and 1 In", "bonds_broken": "2 In–O, 3 Ga–O and 2 Zn–O", "bonds_made": "1 In–O and 4 Ga–O"}, "saddle": {"its_unstable_mode_moves_most": "Ga", "moving_O's_metals": "Ga at 1.89 Å (4 O), Zn at 2.16 Å (4 O), Zn at 2.21 Å (4 O)", "atoms_within_3.5_Å_of_the_moving_O_xyz": "O 0.00 0.00 0.00; Ga 1.10 1.53 -0.12; Zn -2.15 -0.22 0.00; Zn 1.25 -1.64 -0.82; Ga 0.65 -0.95 2.08; O 0.89 -2.32 0.94; O 1.06 1.79 -1.96; In -0.52 0.69 -2.77; O -0.74 -0.02 2.87; O 0.07 2.88 0.88; O -2.47 1.62 0.70; O 2.73 -0.49 -1.25; In -1.24 1.93 2.37; O 2.76 1.84 0.57; O -2.80 -1.89 0.65", "imaginary_wavenumber_cm⁻¹": 150}, "end": {"metals_about_the_emptied_site": "InZn2"}, "end_over_the_start_eV": {"r²SCAN": 0.58, "HSE06": 0.67, "DD-PBE0": 0.69, "HISS": 0.73, "HSE06, relaxed": 0.66}, "barrier_eV": {"r²SCAN": 0.79, "HSE06": 0.96, "DD-PBE0": 1.04, "HISS": 1.23, "HSE06, relaxed": 0.95}, "barrier's_range_across_methods": {"eV": 0.45, "percent_of_their_mean": 45}, "zero-point_change_eV": -0.09, "rates": {"100 °C": {"prefactor_THz": 68.0, "log10_of_the_rate_per_second": {"r²SCAN": 3.2, "HSE06": 0.9, "DD-PBE0": -0.2, "HISS": -2.8, "HSE06, relaxed": 0.9}, "range_in_decades": 6.0}, "250 °C": {"prefactor_THz": 45.0, "log10_of_the_rate_per_second": {"r²SCAN": 6.1, "HSE06": 4.4, "DD-PBE0": 3.6, "HISS": 1.8, "HSE06, relaxed": 4.5}, "range_in_decades": 4.3}, "400 °C": {"prefactor_THz": 38.0, "log10_of_the_rate_per_second": {"r²SCAN": 7.7, "HSE06": 6.4, "DD-PBE0": 5.8, "HISS": 4.4, "HSE06, relaxed": 6.4}, "range_in_decades": 3.4}}}, {"hop": "the vacancy moves", "saddles_on_the_way": 3, "film's_change": {"furthest_move": "O by 1.92 Å", "move_over_0.5_Å": "4 O, 4 Ga and 2 Zn", "bonds_broken": "7 Ga–O and 3 Zn–O", "bonds_made": "1 In–O, 4 Ga–O and 1 Zn–O"}, "saddle": {"its_unstable_mode_moves_most": "O", "moving_O's_metals": "Ga at 1.77 Å (4 O), In at 2.03 Å (5 O)", "atoms_within_3.5_Å_of_the_moving_O_xyz": "O 0.00 0.00 0.00; Ga -1.03 -1.41 -0.33; In 1.87 0.65 -0.43; O -0.99 -2.11 1.44; O -2.68 -0.59 0.12; Ga 0.75 -1.64 2.11; O 1.00 1.51 -2.20; O 1.58 2.32 0.75; Zn 0.88 1.59 2.31; O 2.47 -1.36 1.41; O -0.94 -2.53 -1.74; In -2.88 1.40 -0.34; Ga -0.65 1.21 -2.92; O 0.64 -0.17 3.18; O 2.91 -0.94 -1.33; Ga -2.54 -1.17 1.92", "imaginary_wavenumber_cm⁻¹": 124}, "end": {"metals_about_the_emptied_site": "InGa2"}, "end_over_the_start_eV": {"r²SCAN": -0.1, "HSE06": -0.03, "DD-PBE0": 0.02, "HISS": 0.02, "HSE06, relaxed": -0.03}, "barrier_eV": {"r²SCAN": 0.79, "HSE06": 0.92, "DD-PBE0": 0.98, "HISS": 1.11, "HSE06, relaxed": 0.92}, "barrier's_range_across_methods": {"eV": 0.32, "percent_of_their_mean": 34}, "zero-point_change_eV": -0.05, "rates": {"100 °C": {"prefactor_THz": 130.0, "log10_of_the_rate_per_second": {"r²SCAN": 3.5, "HSE06": 1.7, "DD-PBE0": 0.9, "HISS": -0.9, "HSE06, relaxed": 1.7}, "range_in_decades": 4.3}, "250 °C": {"prefactor_THz": 110.0, "log10_of_the_rate_per_second": {"r²SCAN": 6.4, "HSE06": 5.2, "DD-PBE0": 4.6, "HISS": 3.3, "HSE06, relaxed": 5.2}, "range_in_decades": 3.1}, "400 °C": {"prefactor_THz": 97.0, "log10_of_the_rate_per_second": {"r²SCAN": 8.1, "HSE06": 7.1, "DD-PBE0": 6.6, "HISS": 5.7, "HSE06, relaxed": 7.1}, "range_in_decades": 2.4}}}]}, {"charge": "0", "start": {"vacant_O_site_in_the_perfect_film": {"its_metals_(and_how_many_O_each_has)": "Zn at 1.92 Å (4 O), Zn at 1.93 Å (4 O), In at 2.05 Å (6 O)", "Bader_charge_e": -1.28, "electron's_potential_energy_over_the_mean_at_O_eV": 0.73}, "trapped_electrons": {"of_the_highest_filled_level": "In with 5 O has 19% (and gains 0.69 e), Zn with 3 O has 14% (and gains 0.29 e), Zn with 3 O has 12% (and gains 0.21 e)", "closest_of_those_metals": "In–Zn at 2.76 Å, against 3.17 in the perfect film"}}, "search": "13 relaxations at neighbouring places, 12 NEBs and 12 saddles", "ionising": "It can give electrons to the conduction band. In r²SCAN the lowest such way found has its top 1.05 eV over the start. That is only an upper bound, and has no rate, since the band lies well over its true edge at this k-point. That way is lower than any hop that was found at this charge, so in r²SCAN it would probably ionise first.", "hops": [{"hop": "the vacancy moves", "saddles_on_the_way": 3, "film's_change": {"furthest_move": "O by 3.31 Å", "move_over_0.5_Å": "1 O, 2 Zn and 1 Ga", "bonds_broken": "2 In–O, 1 Ga–O and 2 Zn–O", "bonds_made": "1 In–O, 2 Ga–O and 3 Zn–O"}, "saddle": {"its_unstable_mode_moves_most": "O", "moving_O's_metals": "Zn at 2.06 Å (4 O), In at 2.10 Å (5 O), In at 2.22 Å (5 O)", "atoms_within_3.5_Å_of_the_moving_O_xyz": "O 0.00 0.00 0.00; Zn -0.69 1.47 1.28; In -0.68 -1.68 1.05; In -1.54 0.22 -1.58; Zn 2.63 0.31 0.42; O -1.99 1.90 -0.24; O -0.10 1.36 -2.54; In 1.14 2.41 -1.13; O -1.35 0.03 2.57; O 2.97 -1.04 -0.98; O 2.54 -0.29 2.27", "imaginary_wavenumber_cm⁻¹": 204}, "end": {"trapped_electrons": {"in_a_bond_whose_level_is_mixed_with_r²SCAN's_highest_valence_state,_or_lies_under_it": "In with 4 O (and gains 0.48 e), In with 4 O (and gains 0.66 e)", "closest_of_those_metals": "In–In at 2.88 Å, against 3.61 in the perfect film"}, "metals_about_the_emptied_site": "In2Zn"}, "end_over_the_start_eV": {"r²SCAN": -0.89, "HSE06": -0.88, "DD-PBE0": -0.9, "HISS": -0.99, "HSE06, relaxed": -0.86}, "barrier_eV": {"r²SCAN": 1.21, "HSE06": 1.46, "DD-PBE0": 1.61, "HISS": 1.84, "HSE06, relaxed": 1.49}, "barrier's_range_across_methods": {"eV": 0.63, "percent_of_their_mean": 41}, "zero-point_change_eV": -0.07, "rates": {"100 °C": {"prefactor_THz": 130.0, "log10_of_the_rate_per_second": {"r²SCAN": -2.2, "HSE06": -5.6, "DD-PBE0": -7.7, "HISS": -10.7, "HSE06, relaxed": -5.9}, "range_in_decades": 8.5}, "250 °C": {"prefactor_THz": 110.0, "log10_of_the_rate_per_second": {"r²SCAN": 2.3, "HSE06": 0.0, "DD-PBE0": -1.5, "HISS": -3.7, "HSE06, relaxed": -0.3}, "range_in_decades": 6.1}, "400 °C": {"prefactor_THz": 96.0, "log10_of_the_rate_per_second": {"r²SCAN": 4.9, "HSE06": 3.1, "DD-PBE0": 1.9, "HISS": 0.2, "HSE06, relaxed": 2.9}, "range_in_decades": 4.7}}, "notes": ["At the saddle, in DD-PBE0 and HISS, two electrons are unpaired, though the structure was found without spin."]}]}], "note_on_the_runs": "A run of rough relaxations has up to four, with the time of all and the steps of the longest.", "run_times": ["rough r²SCAN relaxations of a search, in our DFT code, 10 runs (167 atoms): 137 to 558 s each on 8 vCPUs (AMD EPYC).", "rough r²SCAN bands, with their saddles and descents, in our DFT code, 55 runs (167 atoms): 111 to 1,296 s each on 8 vCPUs (AMD EPYC).", "a rough r²SCAN saddle and its descents, in our DFT code, 2 runs (167 atoms): 371 to 412 s each on 4 vCPUs (AMD EPYC 9755).", "r²SCAN saddle search and single point, in our DFT code, 5 runs (167 atoms): 186 to 389 s each on 8 vCPUs (AMD EPYC).", "single points in HSE06, DD-PBE0, HISS, with the search for lower states, in our DFT code, 2 runs (167 atoms): 38 to 52 s each on one H100.", "HSE06 saddle search and single point, in our DFT code, 2 runs (167 atoms): 33 to 34 s each on one H100.", "r²SCAN relaxation and single point, in our DFT code, 4 runs (167 atoms): 155 to 213 s each on 8 vCPUs (AMD EPYC).", "HSE06 relaxation and single point, in our DFT code (167 atoms): 21 s on one H100.", "the whole cell's rough r²SCAN force constants, by finite differences, in our DFT code, 5 runs (167 atoms): 165 to 187 s each on one H200.", "the whole cell's rough r²SCAN force constants, by finite differences, in our DFT code, 3 runs (167 atoms): 164 to 231 s each on one H100.", "single points in HSE06, DD-PBE0, HISS, with the search for lower states, in our DFT code, 6 runs (167 atoms): 36 to 261 s each on one H200.", "HSE06 saddle search and single point, in our DFT code, 2 runs (167 atoms): 24 to 25 s each on one H200.", "HSE06 relaxation and single point, in our DFT code, 3 runs (167 atoms): 21 to 28 s each on one H200.", "single points in r²SCAN, HSE06, DD-PBE0, HISS, with the search for lower states, in our DFT code, 4 runs (167 atoms): 44 to 59 s each on one H100."]}